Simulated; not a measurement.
{"property": "local vibrational modes of a defect", "host": "β-Ga₂O₃", "formula": "Ga2O3", "defect": "Mg on a site of Ga paired with Si on a site of Ga", "symbol": "Mg_Ga–Si_Ga", "charge": "0", "space_group_of_the_host": "C2/m", "series": ["Local modes of Si on a site of Ga paired with another defect, in β-Ga₂O₃", "Local modes of Mg_Ga–Si_Ga in β-Ga₂O₃, by charge", "Local modes of Mg_Ga–Si_Ga(0) across hosts"], "method": "Every value is calculated by DFT, and not measured, in the plane-wave PAW program VASP 6.6.1, and is in the meta-GGA r²SCAN unless it's under another method's name. The cell has 80 sites, on the lattice of r²SCAN in our DFT code, with one mean-value k-point, a cutoff of 500 eV and the PAW files Ga_d_GW, Mg, O_GW_new and Si. Each run began with a rough one in PBEsol. The form and spin that it starts from were the lowest at this charge in HSE06, in a search of many sites, shapes and spins in our DFT code, on an earlier build, in which this charge is stable for some Fermi levels. That leaves out states whose carrier spreads into the host's bands. Such a search misses a lower form in about 4% of cases. r²SCAN relaxed that start, and moved the light atom (Si#1) by ±0.02 Å along three axes. The other force constants began as the perfect supercell's in r²SCAN, with guessed springs for new bonds. Those that a local mode needs were then calculated, by further moves along it, until at least 95% of it lay along calculated moves. That analysis is by our own code. To compare methods, the screened hybrid HSE06 and the GGAs PBEsol and RPBE were each set to relax the defect in that cell, and to move it there along the highest of those modes, up to three (only the highest of a degenerate set), allowing for a small change in their shape. All keep that one lattice. Each method's own would change its values. There is no dispersion term, spin–orbit coupling, temperature or zero-point expansion of the lattice.", "lab_check": "For modes of heavier atoms, r²SCAN passed a check against 45 measured lines in semiconductors, with none in an oxide. It found no mode for one. Its harmonic values of the rest were 2.0% off on average and 9% at worst, and its changes between defects in one host were 8% off, with the right sign in 269 of the 270 that were over 3%. HSE06 was about 2% off, and PBEsol and RPBE 3 to 4% too low. Over both H and heavier atoms, 45 isotope shifts were 4.6% off. Most of the measured lines were read in abstracts, reviews and tables, and no mode in a gap of the host's bands was among them.", "known_error": "In 95 defects in oxides, nitrides and other crystals with wide gaps, a cell of about twice this size changed local modes by 0.5% on average and 2.6% at most, but for one that relaxed otherwise. A 2×2×2 k-mesh changed those of about 120 defects by 0.2% on average and 3% at most. Harder PAW files at 950 eV changed 115 defects' modes by 0.5% on average and 7% at most. Moving every atom changed three defects' by at most 0.2%. A mode near a band's edge can count as local in one cell and not in another, and one can be missed if it's weakly localised, above all in a gap, or if it lies mostly on a displaced neighbour. Under 1,000 cm⁻¹ HSE06's values, which come from its forces, are now and then rough. ", "definitions": "A local mode here lies outside the perfect crystal's phonon bands (over 1% above their top, or in a gap and 2.5% clear of them), and has at least 30% of its kinetic energy on the light atoms and their neighbours. The defect's other atoms may have modes of their own, which are given apart, and only where they were calculated and lie over 2% above the bands. The point group is that of the atoms within about 3 Å of the defect, to 0.05 Å. Modes that it makes degenerate are given as one, at their mean, since the cell's shape and its k-points can split them, and can lower the point group too. Wavenumbers are harmonic unless they're called anharmonic, and are for each element's commonest isotope. Whether a mode shows in infrared absorption or Raman scattering isn't calculated. A light atom's force constants and own wavenumbers are with every other atom held, along its three principal axes, and aren't lines of a spectrum. Its quartiles are those of the wavenumbers among which its kinetic energy along that axis is shared once all atoms move. Inside the host's bands these are rough, since they rest mostly on the perfect crystal's force constants, and are no sharp lines. A small v is a vacancy.", "structure_in_r²SCAN": {"shape": "One Mg lies on a 6-fold site of Ga, with 6 O at 2.00 to 2.13 Å. One Si lies on a 4-fold site of Ga, with 4 O at 1.63 to 1.66 Å. Those two atoms are 3.34 Å apart.", "point_group": "C1", "atoms_Å": {"Si#1": "0.000 0.000 0.000", "O#2": "0.872 -1.355 0.247", "O#3": "-0.440 0.011 -1.591", "O#4": "0.902 1.361 0.257", "O#5": "-1.215 0.018 1.135", "Mg#6": "2.916 -1.498 0.655"}, "largest_force_left_eV/Å": 0.007}, "electrons_in_r²SCAN": {"net_spin_μB": 0, "least_gap_within_one_spin_at_the_k_point_eV": 3.98, "energies_of_other_net_spins_above_it_unrelaxed_eV": {"2 μB": 3.97}}, "top_of_the_host's_phonon_bands_in_r²SCAN": "809 cm⁻¹, from the force constants of a perfect cell of 170 sites. Those lack the long-range field of the longest longitudinal optical waves, which may lie higher, or in a gap. Without that field a gap among the optical bands can also close, and a mode in it then isn't listed.", "local_modes": [{"r²SCAN_wavenumber_cm⁻¹": 931, "degeneracy": 1, "lies": "15% above the host's phonon bands", "motion": "It mainly stretches O#2–Si#1.", "shares_of_its_kinetic_energy": {"O#2": 0.52, "Si#1": 0.39, "O#4": 0.05}, "moves_for_a_longest_of_1": {"Si#1": "-0.22 0.61 -0.09", "O#2": "0.45 -0.88 0.13", "O#3": "0.03 -0.03 0.07", "O#4": "-0.12 -0.27 -0.03"}, "changes_of_bonds_with_those_moves": {"Si#1–O#2": 1.64, "Si#1–O#3": -0.22, "Si#1–O#4": -0.67, "Si#1–O#5": -0.12}, "isotopes_in_r²SCAN": [{"change": "³⁰Si in place of ²⁸Si at Si#1", "wavenumber_cm⁻¹": 919, "shift_cm⁻¹": -12.1}, {"change": "¹⁸O in place of ¹⁶O at O#2", "wavenumber_cm⁻¹": 907, "shift_cm⁻¹": -24.0}], "by_method_cm⁻¹": {"r²SCAN": 931, "HSE06": 940, "PBEsol": 909, "RPBE": 915}, "methods'_range_as_%_of_their_mean": 3.3}, {"r²SCAN_wavenumber_cm⁻¹": 884, "degeneracy": 1, "lies": "9% above the host's phonon bands", "motion": "It mainly stretches O#3–Si#1.", "shares_of_its_kinetic_energy": {"O#3": 0.41, "Si#1": 0.36, "O#5": 0.09}, "moves_for_a_longest_of_1": {"Si#1": "0.01 0.09 0.70", "O#3": "-0.23 0.02 -0.97", "O#4": "-0.08 -0.15 -0.04", "O#5": "0.33 -0.02 -0.31"}, "changes_of_bonds_with_those_moves": {"Si#1–O#3": 1.67, "Si#1–O#4": -0.36, "Si#1–O#5": -0.92}, "isotopes_in_r²SCAN": [{"change": "³⁰Si in place of ²⁸Si at Si#1", "wavenumber_cm⁻¹": 874, "shift_cm⁻¹": -10.3}, {"change": "¹⁸O in place of ¹⁶O at O#3", "wavenumber_cm⁻¹": 868, "shift_cm⁻¹": -16.3}], "by_method_cm⁻¹": {"r²SCAN": 884, "HSE06": 892, "PBEsol": 861, "RPBE": 874}, "methods'_range_as_%_of_their_mean": 3.6}, {"r²SCAN_wavenumber_cm⁻¹": 861, "degeneracy": 1, "lies": "6% above the host's phonon bands", "motion": "It mainly stretches O#4–Si#1.", "shares_of_its_kinetic_energy": {"O#4": 0.48, "Si#1": 0.28, "O#2": 0.08, "O#5": 0.03}, "moves_for_a_longest_of_1": {"Si#1": "-0.51 -0.27 -0.01", "O#2": "0.22 -0.35 0.06", "O#3": "0.01 0.02 -0.07", "O#4": "0.47 0.87 0.13", "O#5": "0.20 0.01 -0.14"}, "changes_of_bonds_with_those_moves": {"Si#1–O#2": 0.46, "Si#1–O#4": 1.5, "Si#1–O#5": -0.61}, "isotopes_in_r²SCAN": [{"change": "³⁰Si in place of ²⁸Si at Si#1", "wavenumber_cm⁻¹": 853, "shift_cm⁻¹": -7.7}, {"change": "¹⁸O in place of ¹⁶O at O#4", "wavenumber_cm⁻¹": 842, "shift_cm⁻¹": -18.2}], "by_method_cm⁻¹": {"r²SCAN": 861, "HSE06": 868, "PBEsol": 837, "RPBE": 848}, "methods'_range_as_%_of_their_mean": 3.6}, {"r²SCAN_wavenumber_cm⁻¹": 828, "degeneracy": 1, "lies": "2% above the host's phonon bands, but so near them that the longest longitudinal optical waves, which the cell lacks, may reach it", "motion": "It's mostly a motion of other atoms, with under a tenth of its kinetic energy on Si#1.", "shares_of_its_kinetic_energy": {"O#5": 0.43, "O#3": 0.2, "O#4": 0.1, "Si#1": 0.07, "O#2": 0.07}, "moves_for_a_longest_of_1": {"Si#1": "0.30 -0.06 -0.06", "O#2": "0.11 -0.39 0.03", "O#3": "-0.18 0.02 -0.65", "O#4": "0.14 0.47 0.04", "O#5": "-0.81 0.02 0.58", "Mg#6": "-0.05 0.02 -0.01"}, "changes_of_bonds_with_those_moves": {"Si#1–O#2": 0.19, "Si#1–O#3": 0.7, "Si#1–O#4": 0.36, "Si#1–O#5": 1.25}, "isotopes_in_r²SCAN": [{"change": "³⁰Si in place of ²⁸Si at Si#1", "wavenumber_cm⁻¹": 825, "shift_cm⁻¹": -2.3}, {"change": "¹⁸O in place of ¹⁶O at O#5", "no_value": "It then mixes with other modes, or no longer counts as local."}]}], "light_atoms_in_r²SCAN": [{"atom": "Si#1", "neighbours_Å": {"O#2": 1.63, "O#3": 1.65, "O#4": 1.653, "O#5": 1.663}, "principal_axes": [{"axis": "0.17 -0.98 0.06", "force_constant_eV/Å²": 47.0, "own_wavenumber_cm⁻¹": 676, "quartiles_cm⁻¹": [360, 560, 930]}, {"axis": "-0.08 0.05 1.00", "force_constant_eV/Å²": 41.2, "own_wavenumber_cm⁻¹": 633, "quartiles_cm⁻¹": [330, 510, 880]}, {"axis": "0.98 0.18 0.07", "force_constant_eV/Å²": 36.9, "own_wavenumber_cm⁻¹": 599, "quartiles_cm⁻¹": [260, 460, 860]}]}], "bonds_by_method_Å": {"mean from Si#1 to O#2, O#3, O#4 and O#5": {"r²SCAN": 1.649, "HSE06": 1.646, "PBEsol": 1.658, "RPBE": 1.655}}, "host_crystal": {"primitive_cell_Å": ["0.0000 3.0398 0.0000", "-1.3888 0.0000 5.6410", "6.1283 -1.5199 0.0022"], "supercell_matrices": {"80 sites": [[-1, 1, -1], [2, 0, -1], [-3, -1, -1]]}}, "run_times": ["r²SCAN relaxation, force constants and local modes, in VASP, in the small cell (80 atoms): 3,226 s on 16 vCPUs (AMD EPYC).", "HSE06 relaxation and displacements, in VASP, in the small cell (80 atoms): 4,520 s on 32 vCPUs (AMD EPYC).", "PBEsol relaxation and displacements, in VASP, in the small cell (80 atoms): 817 s on 16 vCPUs (Intel Xeon).", "RPBE relaxation and displacements, in VASP, in the small cell (80 atoms): 727 s on 16 vCPUs (AMD EPYC).", "r²SCAN single point at another spin, in VASP, in the small cell (80 atoms): 155 s on 16 vCPUs (Intel Xeon)."]}